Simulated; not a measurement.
{"film": "amorphous Ga–Zn oxide (Ga:Zn = 1:2)", "defect": "one added Cl", "series": "Added Cl atoms in amorphous Ga–Zn oxide (Ga:Zn = 1:2), from site to site", "method": "Plane-wave PAW DFT in our DFT code, at the one k-point (¼, ¼, ¼) and at the film's own fixed lattice. r²SCAN found the structures, with the middle of a smooth cutoff at 330 eV in the searches and then at 540 eV. HSE06, DD-PBE0 and HISS are single points at those structures, at 510 eV. DD-PBE0 has 1/ε∞ = 0.302 of exact exchange, by the film's calculated ε∞, and HISS is a double range-separated hybrid. An even number of electrons was relaxed without spin, and then tested for a lower magnetic state in r²SCAN, but not in the hybrids. \"HSE06, relaxed\" is no single point, but has each structure converged again in HSE06. At each charge DFT relaxed starting structures about the site. Where a first round of those gave a form of the wanted sort, with an even number of electrons, a learned potential proposed more. The lowest form of that sort was taken, which needn't be the lowest in the cell. Where hops were searched, it then settled, step by step, into any lower minimum that it reaches with its charge kept, either over less than 0.2 eV or, if that minimum is no hop away, by a way no higher than its lowest hop. The film wasn't annealed about it. Only the ion Cl⁻ was searched, between the film's atoms or in the place of an O that it pushes out. The first starts lay within about 3.5 Å of the chosen O, and were followed wherever they relaxed to. A hop moves the defect by over 1.5 Å, or changes which anions are bonded to each other. It keeps its charge all the way, and in r²SCAN has a barrier back of at least 0.15 eV. Ways on which the charge leaves for a band weren't aimed at, and don't count. A move of under 2.5 Å counts only if the ion both loses a metal and gains one. Changing places with an O was hardly searched. A hop may only cross the void that it's in, and leaving that can take several times as much, so the lowest doesn't show how mobile it is. A hop's barrier is r²SCAN's highest saddle over the start, with no zero-point energy or correction for images. Where it has several, those within 0.1 eV of that one were tested too, and some lower ones, as where its prefactor is large. Its rate adds the waiting time over any of them that lengthens the wait by a quarter or more in some method. An untested one may still be the slowest. A rate is along that one way, and counts no time in any minimum but the start. A hop's end may fall further. A single hop may be undone, so these aren't the activation energies of diffusion. Climbing-image nudged elastic bands (NEBs) ran towards the likeliest neighbouring minima. A saddle was sought at each hump, and any that converged was relaxed down both sides, until saddles, or NEBs with no hump, joined the two ends, or a few rounds had run. The lowest hops found are given, with each sort of end in turn. Rates are from harmonic transition-state theory with quantum modes and no thermal expansion, times Skodje and Truhlar's tunnelling factor for a parabolic barrier. A prefactor is one saddle's rate divided by exp(−barrier/kT), so it includes the zero-point energy, which the barrier leaves out. Every method's rate has r²SCAN's prefactor, in which any other mode within 15 cm⁻¹ of zero counts as 15. The modes are the whole cell's, at the lower cutoff. Structures and charges are r²SCAN's. A way that was still unjoined after a few rounds of NEBs was dropped, unless those put it under every joined hop, in which case more were run. In, Ga and Zn count as bonded to O, F or N within 2.65, 2.35 and 2.5 Å, and to Cl within 0.35 more. Two anions are bonded within 2.1 Å, or 2.3 with Cl. A metal's count of O leaves out an added O₂. Its bond to O is broken or made if it passes that length by 0.15 Å on both sides.", "film's_making": "The film is modelled by 7 cubic, periodic and stoichiometric cells of 156 atoms, with no surface and no hydrogen of their own. A learned potential cooled each from a melt, at 30 K/ps from 1,900 to 700 K, at no pressure. Most compositions were cooled more slowly, but those like this one then tend to crystallise. 1 more of this film's cells was dropped for beginning to crystallise. r²SCAN relaxed the cells to zero pressure, though a cube keeps a shear stress of about 1 GPa, and aged them: it put a vacancy (neutral, and +2) or a proton at each O, or a hydride beside each metal atom, relaxed, undid that and relaxed again, and kept any form that was over 0.04 eV lower with no O–O or metal–metal bond. A wider search can still find lower ones. A sputtered or ALD film isn't made so, and its structure may differ.", "known_errors": "At 14 sites of seven such defects in two compositions, r²SCAN's search was repeated with about twice the starts and paths. Two, of F and Cl in an O's place, found lower starts and hadn't ended. Of the others' 14 lowest barriers, eight stayed within 0.05 eV, and six fell, by 3 to 23%, so a lower hop is often missed. Converged again in cells four times as large, in r²SCAN at the lower cutoff, 13 barriers moved by 0.06 eV (root mean square; 4% of their mean), and one of them by about 20%. Another, which moves 26 atoms, didn't converge there. At the same structures, 94 r²SCAN barriers, none of them O₂'s, differed in VASP by 0.05 eV (root mean square; 4% of their mean), and the oxide ion's by 9%. Against the RPA at the same structures, 131 barriers of F, Cl, N₂ and the oxide ion differed by 8% in r²SCAN, 4% in HSE06, 5% in DD-PBE0 and 14% in HISS (root mean squares, over their mean of 1.3 eV). These defects' prefactors weren't tested, and nor was the harmonic approximation.", "lab_check": "We know of no measured barrier or rate that is surely this defect's, so these values are unchecked.", "cell": {"atoms": "Ga24 Zn48 O84", "side_Å": 12.67, "film's_density_g/cm³": 5.14}, "site": "cell 5, site 116, an O that was chosen at random, apart from its cell's others, though its defect then led to a lower form of the cell", "charges": [{"charge": "−1", "start": {"it_is": "a chloride ion", "its_anions": [{"atom": "Cl", "its_metals_(and_how_many_O_each_has)": "Zn at 2.30 Å (3 O), Zn at 2.40 Å (3 O)", "Bader_charge_e": -0.66}]}, "search": "21 relaxations at neighbouring places, 33 NEBs and 30 saddles, some of which may be the same, with some steps of its lowest way taken from another search in this cell, whose relaxations and NEBs aren't in these counts", "hops": [{"hop": "Cl moves to another place", "its_move_Å": 2.58, "its_metals": {"kept": "Zn", "lost": "Zn", "gained": "Zn2"}, "saddles_on_the_way": 5, "film's_change": {"furthest_move": "Cl by 2.58 Å", "move_over_0.5_Å": "1 Cl, 8 O and 5 Zn", "bonds_broken": "6 Zn–O", "bonds_made": "1 Ga–O and 8 Zn–O"}, "saddle": {"its_unstable_mode_moves_most": "O", "its_anions": [{"atom": "Cl", "its_metals_(and_how_many_O_each_has)": "Zn at 2.29 Å (3 O), Zn at 2.62 Å (4 O), Zn at 2.80 Å (4 O)", "Bader_charge_e": -0.69}], "moving_O's_metals": "Zn at 1.92 Å (3 O), Ga at 1.93 Å (6 O), Zn at 2.04 Å (4 O), Zn at 2.40 Å (5 O)", "atoms_within_3.5_Å_of_the_moving_O_xyz": "O 0.00 0.00 0.00; Zn -0.33 0.11 1.89; Ga -0.18 0.34 -1.89; Zn 1.43 -1.46 -0.13; Zn 0.94 2.20 0.25; Zn -2.00 -1.63 -0.09; O -1.64 -1.03 -1.81; O 1.70 -0.55 -2.06; O 1.04 1.91 -1.80; O 0.92 1.52 2.20; Cl 0.87 -1.78 2.41; O -1.68 1.76 -1.96; O 3.11 -0.71 0.53; O -3.34 -0.32 0.43; Zn 2.76 0.88 1.77; Zn -3.13 0.91 -1.09", "imaginary_wavenumber_cm⁻¹": 118}, "end": {"it_is": "a chloride ion", "its_anions": [{"atom": "Cl", "its_metals_(and_how_many_O_each_has)": "Zn at 2.36 Å (3 O), Zn at 2.48 Å (3 O), Zn at 2.57 Å (4 O)", "Bader_charge_e": -0.66}]}, "end_over_the_start_eV": {"r²SCAN": 0.76, "HSE06": 0.76, "DD-PBE0": 0.76, "HISS": 0.83, "HSE06, relaxed": 0.75}, "barrier_eV": {"r²SCAN": 1.12, "HSE06": 1.13, "DD-PBE0": 1.12, "HISS": 1.17, "HSE06, relaxed": 1.14}, "barrier's_range_across_methods": {"eV": 0.04, "percent_of_their_mean": 4}, "zero-point_change_eV": -0.01, "rates": {"100 °C": {"prefactor_THz": 18.0, "log10_of_the_rate_per_second": {"r²SCAN": -1.9, "HSE06": -2.1, "DD-PBE0": -1.9, "HISS": -2.5, "HSE06, relaxed": -2.1}, "range_in_decades": 0.6}, "250 °C": {"prefactor_THz": 19.0, "log10_of_the_rate_per_second": {"r²SCAN": 2.4, "HSE06": 2.3, "DD-PBE0": 2.5, "HISS": 2.0, "HSE06, relaxed": 2.3}, "range_in_decades": 0.4}, "400 °C": {"prefactor_THz": 19.0, "log10_of_the_rate_per_second": {"r²SCAN": 4.9, "HSE06": 4.8, "DD-PBE0": 4.9, "HISS": 4.6, "HSE06, relaxed": 4.8}, "range_in_decades": 0.3}}, "notes": ["Much of the cell rearranges on the way, so its barrier and prefactor may depend strongly on the cell's size."]}, {"hop": "Cl moves to another place", "its_move_Å": 4.62, "its_metals": {"kept": "none", "lost": "Zn2", "gained": "Zn"}, "saddles_on_the_way": 4, "film's_change": {"furthest_move": "Cl by 4.62 Å", "move_over_0.5_Å": "1 Cl, 7 O, 1 Ga and 1 Zn", "bonds_broken": "1 Ga–O", "bonds_made": "1 Ga–O and 4 Zn–O"}, "saddle": {"its_unstable_mode_moves_most": "Cl", "its_anions": [{"atom": "Cl", "its_metals_(and_how_many_O_each_has)": "Zn at 2.52 Å (4 O)", "Bader_charge_e": -0.72}], "atoms_within_3.5_Å_of_the_moving_Cl_xyz": "Cl 0.00 0.00 0.00; Zn 1.60 -0.70 1.82; Ga -0.40 2.17 1.80; O 0.79 0.96 2.59; Zn 0.26 -1.81 -2.37; O -1.29 -0.84 -2.60; Zn 0.47 2.94 -1.05; O 0.87 -2.99 -0.96; Zn -1.16 -2.41 1.87; O -0.73 3.18 0.35; Zn -1.08 1.02 -2.95; O 0.71 -2.63 2.03; O 2.14 -0.78 -2.53; O 3.04 -1.43 0.64", "imaginary_wavenumber_cm⁻¹": 84}, "end": {"it_is": "a chloride ion", "its_anions": [{"atom": "Cl", "its_metals_(and_how_many_O_each_has)": "Zn at 2.25 Å (3 O)", "Bader_charge_e": -0.68}]}, "end_over_the_start_eV": {"r²SCAN": 0.89, "HSE06": 0.95, "DD-PBE0": 0.98, "HISS": 1.12, "HSE06, relaxed": 0.94}, "barrier_eV": {"r²SCAN": 1.29, "HSE06": 1.35, "DD-PBE0": 1.4, "HISS": 1.6, "HSE06, relaxed": 1.35}, "barrier's_range_across_methods": {"eV": 0.31, "percent_of_their_mean": 22}, "zero-point_change_eV": -0.05, "rates": {"100 °C": {"prefactor_THz": 9.7, "log10_of_the_rate_per_second": {"r²SCAN": -4.4, "HSE06": -5.3, "DD-PBE0": -5.9, "HISS": -8.6, "HSE06, relaxed": -5.2}, "range_in_decades": 4.2}, "250 °C": {"prefactor_THz": 7.9, "log10_of_the_rate_per_second": {"r²SCAN": 0.5, "HSE06": -0.1, "DD-PBE0": -0.6, "HISS": -2.5, "HSE06, relaxed": -0.1}, "range_in_decades": 3.0}, "400 °C": {"prefactor_THz": 7.2, "log10_of_the_rate_per_second": {"r²SCAN": 3.2, "HSE06": 2.7, "DD-PBE0": 2.4, "HISS": 0.9, "HSE06, relaxed": 2.8}, "range_in_decades": 2.3}}}], "barriers_of_the_other_hops_that_were_found,_in_r²SCAN_at_the_lower_cutoff_eV": [1.89, 2.33, 2.35, 2.45]}], "note_on_the_runs": "A run of rough relaxations has up to four, with the time of all and the steps of the longest.", "run_times": ["rough r²SCAN relaxations of a search, in our DFT code, 30 runs (157 atoms): 73 to 986 s each on 4 vCPUs (AMD EPYC, AMD EPYC 9755, Intel Xeon).", "rough r²SCAN bands, with their saddles and descents, in our DFT code, 81 runs (157 atoms): 131 to 2,656 s each on 4 vCPUs (AMD EPYC, AMD EPYC 9755, Intel Xeon).", "r²SCAN saddle search and single point, in our DFT code, 2 runs (157 atoms): 173 to 252 s each on 8 vCPUs (AMD EPYC, Intel Xeon).", "single points in HSE06, DD-PBE0, HISS, with the search for lower states, in our DFT code, 4 runs (157 atoms): 38 to 61 s each on one H100.", "HSE06 saddle search and single point, in our DFT code, 2 runs (157 atoms): 25 to 27 s each on one H100.", "r²SCAN relaxation and single point, in our DFT code, 2 runs (157 atoms): 141 to 170 s each on 8 vCPUs (AMD EPYC).", "HSE06 relaxation and single point, in our DFT code, 2 runs (157 atoms): 30 to 62 s each on one H100.", "the whole cell's rough r²SCAN force constants, by finite differences, in our DFT code, 3 runs (157 atoms): 145 to 160 s each on one H100."]}